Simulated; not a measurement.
{"material": "Pnnm FeP₂(010) on P6₃mc CdSe(10-10)", "family": "junctions of semiconductors and insulators", "design": {"substrate": "CdSe", "film": "FeP2", "fit": 1}, "method": "One abrupt interface between two stoichiometric slabs in vacuum, at 0 K, with the film strained to the substrate. Indices are on the axes of each space group's standard setting. Each crystal was relaxed beforehand in r²SCAN+rVV10 in VASP. The learned potential PET-MAD ranked its faces and endings, and with D3 chose the arrangement, and but for magnetic metals and some other magnets set the film's thinning and inner displacements and each slab's far face, which DFT holds as they are. r²SCAN+rVV10 in our DFT code (PAW, 480 eV, dipole correction) relaxed up to 6 Å on each side of the interface, and the same atoms of each slab alone, for up to three pairs of endings. The values are those of the pair with the highest work of separation less the cost of its two cuts, which is the potential's less what the bare slabs gain in DFT. Band edges are those of the unstrained bulk crystals in HSE06, plus any spin–orbit shift from r²SCAN in VASP, lined up by the atoms' potentials in each slab's middle, and followed to the interface along any field there.", "check_against_measurements": {"summary": "The valence offsets were compared with published measurements on 103 pairs, whatever face was measured, and the conduction offsets on 40, many of them derived from measured gaps. They were 0.91 and 0.93 eV off (root mean square). Half of the valence offsets were within 0.38 eV, but 19 missed by over 1 eV, and the worst by 3.9 eV. Sorted afterwards, those with a face that is said to be made neutral by a partly filled plane, or with a warning of a field, did no better than predicting no change, and those with a gap of over 6 eV were about 1.2 eV off. The work and the dipole are unchecked. About a fifth of the library was added after this comparison: most of its magnets, ordered alloys and semimetals, every crystal of over 24 atoms, and those with Pr, Nd or a noble gas.", "properties": {"valence offset": {"bar": "missed, with a mean error in a change of 0.92 eV, against a bar of 0.35 and 1.76 for predicting no change", "least_change_taken_as_resolved": "0.95 eV"}, "conduction offset": {"bar": "missed, with a mean error in a change of 0.70 eV, against a bar of 0.35 and 1.42 for predicting no change", "least_change_taken_as_resolved": "0.95 eV"}}}, "warnings": ["Nothing tests how far the two crystals would react in time, or whether this interface could be grown. Other faces, endings or oxygen contents can give very different values."], "caution": "Some of these results are doubtful; see the notes after them.", "substrate": {"formula": "CdSe", "space_group": "P6_3mc", "lattice_lengths_A": [4.328, 4.328, 7.049], "face": "(10-10)", "cells_in_the_ending": 1, "outer_planes_before_relaxing": "CdSe, CdSe at 1.2 Å", "on_the_relaxed_bare_face": "each element's outermost atom lies at a depth of 0.0 Å for Se and 0.8 Å for Cd", "hse06_gap_eV": 1.46, "r2scan_rvv10_gap_without_spin_orbit_coupling_eV": 1.08, "spin_orbit_coupling_included": true, "bare_ionisation_energy_eV": 6.23, "bare_electron_affinity_eV": 4.77}, "film": {"formula": "FeP2", "space_group": "Pnnm", "lattice_lengths_A": [4.918, 5.621, 2.711], "face": "(010)", "cells_in_the_ending": 1, "outer_planes_before_relaxing": "P, Fe at 0.7 Å, P at 1.5 Å, P at 2.8 Å", "on_the_relaxed_bare_face": "each element's outermost atom lies at a depth of 0.0 Å for P and 1.0 Å for Fe", "note": "The lattice lengths are the unstrained crystal's, and the bare levels the strained film's.", "hse06_gap_eV": 1.61, "r2scan_rvv10_gap_without_spin_orbit_coupling_eV": 0.68, "spin_orbit_coupling_included": false, "bare_ionisation_energy_eV": 6.47, "bare_electron_affinity_eV": 4.86}, "fit": "7 cells of FeP₂(010) on 3 of CdSe(10-10), with [10-2] along [0001], in 91.5 Å² and 240 atoms; the film is strained by +2.6% and −4.5% in the plane and +0.7% along its normal", "values": {"valence_offset_eV": 0.22, "conduction_offset_eV": 0.38, "work_of_separation_J_per_m2": 0.52, "shortest_distance_across_A": 2.3, "interface_dipole_eV": 0.46, "alignment": "staggered (type II), with the lower conduction edge in CdSe and the higher valence edge in FeP₂"}, "standard_errors": {}, "definitions": {"valence_offset_eV": "The film's valence edge less the substrate's.", "conduction_offset_eV": "The film's conduction edge less the substrate's.", "work_of_separation_J_per_m2": "The energy to part the interface into two relaxed slabs, with the film still strained.", "shortest_distance_across_A": "The shortest distance between an atom of the substrate and one of the film.", "interface_dipole_eV": "How far joining raises the film's levels against the substrate's, from where a common vacuum level puts them."}, "search": ["the learned potential PET-MAD, with D3's dispersion, relaxed 32 placings, and has a work of separation of 0.70 J/m² for this one", "CdSe ends, before relaxing and in one cell of its face, in CdSe, CdSe at 1.2 Å", "FeP₂ ends, before relaxing and in one cell of its face, in P, Fe at 0.7 Å, P at 1.5 Å, P at 2.8 Å"], "other_endings": [], "bonding": "shortest distance across 2.30 Å (P–Se, the film's atom first); contacts within 1.17 times their covalent radii and 0.7 Å of both atoms' shortest: P–Se 2.2 per nm² at 2.30–2.46 Å, P–Cd 3.3 per nm² at 2.57–2.93 Å, Fe–Cd 1.1 per nm² at 2.72 Å, Fe–Se 1.1 per nm² at 2.91 Å", "structure": {"cell_A": [[0.0, 7.049, 0.0], [-12.985, 0.0, 0.0], [0.0, 0.0, 57.6]], "symbols": "Cd Se Cd Se Cd Se Cd Se Cd Se Cd Se Cd Se Cd Se Cd Se Cd Se Cd Se Cd Se Cd Se Cd Se Cd Se Cd Se Cd Se Cd Se Cd Se Cd Se Cd Se Cd Se Cd Se Cd Se Cd Se Cd Se Cd Se Cd Se Cd Se Cd Se Cd Se Cd Se Cd Se Cd Se Cd Se Cd Se P Fe P P Fe P P Fe P P Fe P P Fe P P Fe P P Fe P P Fe P P Fe P P Fe P P Fe P P Fe P P Fe P P Fe P P Fe P P Fe P P Fe P P Fe P P Fe P P Fe P P Fe P P Fe P P Fe P P Fe P P Fe P P Fe P P Fe P P Fe P P Fe P P Fe P P Fe P P Fe P P Fe P P Fe P P Fe P P Fe P P Fe P P Fe P P Fe P P Fe P P Fe P P Fe P P Fe P P Fe P P Fe P P Fe P P Fe P P Fe P P Fe P P Fe P P Fe P P Fe P P Fe P P Fe P P Fe P P Fe P", "substrate_atoms": 72, "positions_from_the_learned_potential_A": [[-6.49, 6.54, 7.88], [-6.49, 4.15, 7.04], [-8.66, 3.52, 8.39], [-8.66, 0.8, 8.51], [-4.33, 7.0, 11.03], [-4.33, 4.35, 10.95], [-6.49, 3.52, 12.22], [-6.49, 0.87, 12.22], [-6.49, 7.05, 14.72], [-6.49, 4.39, 14.72], [-8.66, 3.52, 15.97], [-8.66, 0.87, 15.97], [-4.33, 7.05, 18.47], [-4.33, 4.39, 18.47], [-6.49, 3.52, 19.72], [-6.49, 0.87, 19.72], [-6.49, 7.05, 22.22], [-6.49, 4.39, 22.22], [-8.66, 3.44, 23.31], [-8.65, 0.83, 23.55], [-4.1, 6.93, 26.22], [-4.36, 4.32, 25.91], [-6.69, 3.62, 26.83], [-6.42, 0.95, 27.23], [-2.16, 6.54, 7.88], [-2.16, 4.15, 7.04], [-4.33, 3.52, 8.39], [-4.33, 0.8, 8.51], [-12.98, 7.0, 11.03], [-0.0, 4.35, 10.95], [-2.16, 3.52, 12.22], [-2.16, 0.87, 12.22], [-2.16, 7.05, 14.72], [-2.16, 4.39, 14.72], [-4.33, 3.52, 15.97], [-4.33, 0.87, 15.97], [-0.0, 7.05, 18.47], [-0.0, 4.39, 18.47], [-2.16, 3.52, 19.72], [-2.16, 0.87, 19.72], [-2.16, 7.05, 22.22], [-2.16, 4.39, 22.22], [-4.33, 3.41, 23.4], [-4.32, 0.77, 23.61], [-0.12, 6.9, 25.78], [-12.91, 4.33, 25.95], [-2.16, 3.44, 27.09], [-1.92, 0.8, 27.45], [-10.82, 6.54, 7.88], [-10.82, 4.15, 7.04], [-12.99, 3.52, 8.39], [-12.98, 0.8, 8.51], [-8.66, 7.0, 11.03], [-8.66, 4.35, 10.95], [-10.82, 3.52, 12.22], [-10.82, 0.87, 12.22], [-10.82, 7.05, 14.72], [-10.82, 4.39, 14.72], [-12.99, 3.52, 15.97], [-12.99, 0.87, 15.97], [-8.66, 7.05, 18.47], [-8.66, 4.39, 18.47], [-10.82, 3.52, 19.72], [-10.82, 0.87, 19.72], [-10.82, 7.05, 22.22], [-10.82, 4.39, 22.22], [-12.98, 3.55, 23.44], [-0.01, 0.9, 23.4], [-8.75, 0.03, 26.12], [-8.86, 4.48, 25.73], [-10.74, 4.01, 27.56], [-11.04, 1.06, 26.99], [-12.19, 5.26, 50.56], [-11.96, 0.26, 49.67], [-9.8, 0.29, 49.02], [-12.56, 6.88, 47.68], [-9.14, 0.83, 46.94], [-11.27, 0.83, 46.2], [-12.21, 5.37, 44.88], [-11.91, 0.34, 44.13], [-9.77, 0.34, 43.38], [-12.55, 6.89, 42.05], [-9.13, 0.84, 41.3], [-11.28, 0.83, 40.55], [-12.21, 5.37, 39.22], [-11.91, 0.34, 38.47], [-9.77, 0.34, 37.72], [-12.55, 6.89, 36.39], [-9.13, 0.84, 35.64], [-11.28, 0.83, 34.89], [-12.2, 5.38, 33.58], [-11.92, 0.35, 32.79], [-9.78, 0.35, 32.1], [-12.62, 6.88, 30.66], [-9.15, 0.78, 30.11], [-11.17, 0.87, 29.29], [-10.33, 3.25, 50.56], [-10.1, 5.29, 49.67], [-7.94, 5.32, 49.02], [-10.71, 4.87, 47.68], [-7.28, 5.87, 46.94], [-9.41, 5.87, 46.2], [-10.35, 3.35, 44.88], [-10.06, 5.37, 44.13], [-7.91, 5.38, 43.38], [-10.7, 4.87, 42.05], [-7.28, 5.88, 41.3], [-9.42, 5.87, 40.55], [-10.35, 3.35, 39.22], [-10.06, 5.37, 38.47], [-7.91, 5.38, 37.72], [-10.7, 4.87, 36.39], [-7.28, 5.88, 35.64], [-9.42, 5.87, 34.89], [-10.34, 3.36, 33.59], [-10.07, 5.38, 32.85], [-7.93, 5.38, 32.13], [-10.74, 4.88, 30.81], [-7.33, 5.81, 30.14], [-9.42, 5.76, 29.27], [-1.06, 0.23, 50.56], [-0.83, 2.27, 49.67], [-11.65, 2.3, 49.02], [-1.43, 1.85, 47.68], [-10.99, 2.84, 46.94], [-0.14, 2.85, 46.2], [-1.07, 0.33, 44.88], [-0.78, 2.35, 44.13], [-11.62, 2.35, 43.38], [-1.42, 1.85, 42.05], [-10.99, 2.85, 41.3], [-0.15, 2.85, 40.55], [-1.07, 0.33, 39.22], [-0.78, 2.35, 38.47], [-11.62, 2.35, 37.72], [-1.42, 1.85, 36.39], [-10.99, 2.85, 35.64], [-0.15, 2.85, 34.89], [-1.08, 0.33, 33.54], [-0.79, 2.34, 32.83], [-11.64, 2.38, 32.1], [-1.46, 1.82, 30.76], [-11.02, 2.87, 30.11], [-0.12, 2.82, 29.3], [-4.77, 4.26, 50.56], [-4.54, 6.3, 49.67], [-2.38, 6.33, 49.02], [-5.14, 5.87, 47.68], [-1.72, 6.87, 46.94], [-3.85, 6.88, 46.2], [-4.78, 4.36, 44.88], [-4.49, 6.38, 44.13], [-2.35, 6.38, 43.38], [-5.13, 5.88, 42.05], [-1.71, 6.88, 41.3], [-3.86, 6.88, 40.55], [-4.78, 4.36, 39.22], [-4.49, 6.38, 38.47], [-2.35, 6.38, 37.72], [-5.13, 5.88, 36.39], [-1.71, 6.88, 35.64], [-3.86, 6.88, 34.89], [-4.77, 4.36, 33.58], [-4.5, 6.36, 32.84], [-2.36, 6.37, 32.04], [-5.19, 5.81, 30.81], [-1.81, 6.86, 29.98], [-3.94, 6.69, 29.25], [-2.91, 2.24, 50.56], [-2.68, 4.28, 49.67], [-0.52, 4.32, 49.02], [-3.29, 3.86, 47.68], [-12.85, 4.86, 46.94], [-1.99, 4.86, 46.2], [-2.93, 2.35, 44.88], [-2.64, 4.36, 44.13], [-0.49, 4.37, 43.38], [-3.28, 3.87, 42.05], [-12.84, 4.87, 41.3], [-2.0, 4.86, 40.55], [-2.93, 2.35, 39.22], [-2.64, 4.36, 38.47], [-0.49, 4.37, 37.72], [-3.28, 3.87, 36.39], [-12.84, 4.87, 35.64], [-2.0, 4.86, 34.89], [-2.92, 2.35, 33.57], [-2.64, 4.36, 32.82], [-0.51, 4.38, 32.1], [-3.3, 3.8, 30.76], [-12.88, 4.84, 30.1], [-1.99, 4.75, 29.28], [-6.62, 6.27, 50.56], [-6.39, 1.26, 49.67], [-4.23, 1.3, 49.02], [-7.0, 0.84, 47.68], [-3.57, 1.84, 46.94], [-5.7, 1.84, 46.2], [-6.64, 6.38, 44.88], [-6.35, 1.34, 44.13], [-4.2, 1.35, 43.38], [-6.99, 0.84, 42.05], [-3.57, 1.85, 41.3], [-5.71, 1.84, 40.55], [-6.64, 6.38, 39.22], [-6.35, 1.34, 38.47], [-4.2, 1.35, 37.72], [-6.99, 0.84, 36.39], [-3.57, 1.85, 35.64], [-5.71, 1.84, 34.89], [-6.63, 6.38, 33.6], [-6.35, 1.34, 32.83], [-4.21, 1.33, 32.1], [-7.05, 0.78, 30.81], [-3.61, 1.74, 30.08], [-5.69, 1.73, 29.4], [-8.48, 1.24, 50.56], [-8.25, 3.28, 49.67], [-6.09, 3.31, 49.02], [-8.85, 2.85, 47.68], [-5.43, 3.85, 46.94], [-7.56, 3.86, 46.2], [-8.5, 1.34, 44.88], [-8.2, 3.36, 44.13], [-6.06, 3.36, 43.38], [-8.84, 2.86, 42.05], [-5.42, 3.86, 41.3], [-7.57, 3.86, 40.55], [-8.5, 1.34, 39.22], [-8.2, 3.36, 38.47], [-6.06, 3.36, 37.72], [-8.84, 2.86, 36.39], [-5.42, 3.86, 35.64], [-7.57, 3.86, 34.89], [-8.49, 1.35, 33.59], [-8.2, 3.35, 32.83], [-6.07, 3.35, 32.1], [-8.87, 2.83, 30.76], [-5.47, 3.79, 30.1], [-7.56, 3.82, 29.28]], "relaxed_positions_A": [[-6.49, 6.54, 7.88], [-6.49, 4.15, 7.04], [-8.66, 3.52, 8.39], [-8.66, 0.8, 8.51], [-4.33, 7.0, 11.03], [-4.33, 4.35, 10.95], [-6.49, 3.52, 12.22], [-6.49, 0.87, 12.22], [-6.49, 7.05, 14.72], [-6.49, 4.39, 14.72], [-8.66, 3.52, 15.97], [-8.66, 0.87, 15.97], [-4.33, 7.05, 18.47], [-4.33, 4.39, 18.47], [-6.49, 3.52, 19.72], [-6.49, 0.87, 19.72], [-6.49, 7.05, 22.22], [-6.49, 4.39, 22.22], [-8.66, 3.4, 23.29], [-8.65, 0.79, 23.57], [-4.24, 6.96, 26.2], [-4.49, 4.33, 25.91], [-6.84, 3.55, 26.8], [-6.52, 0.9, 27.33], [-2.16, 6.54, 7.88], [-2.16, 4.15, 7.04], [-4.33, 3.52, 8.39], [-4.33, 0.8, 8.51], [-12.98, 7.0, 11.03], [-0.0, 4.35, 10.95], [-2.16, 3.52, 12.22], [-2.16, 0.87, 12.22], [-2.16, 7.05, 14.72], [-2.16, 4.39, 14.72], [-4.33, 3.52, 15.97], [-4.33, 0.87, 15.97], [0.0, 7.05, 18.47], [0.0, 4.39, 18.47], [-2.16, 3.52, 19.72], [-2.16, 0.87, 19.72], [-2.16, 7.05, 22.22], [-2.16, 4.39, 22.22], [-4.32, 3.43, 23.42], [-4.33, 0.78, 23.59], [-0.23, 6.94, 25.8], [-12.99, 4.37, 25.89], [-2.23, 3.53, 27.06], [-2.07, 0.88, 27.36], [-10.82, 6.54, 7.88], [-10.82, 4.15, 7.04], [-12.99, 3.52, 8.39], [-12.98, 0.8, 8.51], [-8.66, 7.0, 11.03], [-8.66, 4.35, 10.95], [-10.82, 3.52, 12.22], [-10.82, 0.87, 12.22], [-10.82, 7.05, 14.72], [-10.82, 4.39, 14.72], [-12.99, 3.52, 15.97], [-12.99, 0.87, 15.97], [-8.66, 7.05, 18.47], [-8.66, 4.39, 18.47], [-10.82, 3.52, 19.72], [-10.82, 0.87, 19.72], [-10.82, 7.05, 22.22], [-10.82, 4.39, 22.22], [-12.98, 3.54, 23.43], [0.0, 0.9, 23.4], [-8.82, -0.08, 26.13], [-9.02, 4.39, 25.7], [-10.88, 3.92, 27.61], [-11.09, 0.97, 27.06], [-12.15, 5.27, 50.62], [-11.92, 0.26, 49.73], [-9.76, 0.3, 49.09], [-12.53, 6.89, 47.75], [-9.1, 0.84, 47.0], [-11.23, 0.84, 46.26], [-12.17, 5.37, 44.95], [-11.88, 0.34, 44.2], [-9.73, 0.35, 43.44], [-12.51, 6.89, 42.12], [-9.1, 0.85, 41.37], [-11.24, 0.84, 40.62], [-12.17, 5.37, 39.29], [-11.88, 0.34, 38.54], [-9.73, 0.35, 37.78], [-12.51, 6.89, 36.46], [-9.1, 0.85, 35.7], [-11.24, 0.84, 34.95], [-12.15, 5.38, 33.63], [-11.88, 0.36, 32.83], [-9.75, 0.37, 32.14], [-12.59, 6.87, 30.7], [-9.12, 0.84, 30.14], [-11.16, 0.92, 29.35], [-10.29, 3.26, 50.62], [-10.06, 5.3, 49.73], [-7.9, 5.33, 49.09], [-10.67, 4.87, 47.75], [-7.24, 5.87, 47.0], [-9.37, 5.88, 46.26], [-10.31, 3.36, 44.95], [-10.02, 5.38, 44.2], [-7.88, 5.38, 43.44], [-10.66, 4.88, 42.12], [-7.24, 5.88, 41.37], [-9.38, 5.88, 40.62], [-10.31, 3.36, 39.29], [-10.02, 5.38, 38.54], [-7.88, 5.38, 37.78], [-10.66, 4.88, 36.46], [-7.24, 5.88, 35.7], [-9.38, 5.88, 34.95], [-10.3, 3.37, 33.63], [-10.02, 5.4, 32.89], [-7.9, 5.4, 32.16], [-10.65, 4.92, 30.81], [-7.29, 5.89, 30.17], [-9.34, 5.83, 29.28], [-1.02, 0.23, 50.62], [-0.79, 2.28, 49.73], [-11.61, 2.31, 49.09], [-1.4, 1.85, 47.75], [-10.95, 2.85, 47.0], [-0.1, 2.85, 46.26], [-1.04, 0.34, 44.95], [-0.75, 2.36, 44.2], [-11.59, 2.36, 43.44], [-1.38, 1.86, 42.12], [-10.95, 2.86, 41.37], [-0.11, 2.85, 40.62], [-1.04, 0.34, 39.29], [-0.75, 2.36, 38.54], [-11.59, 2.36, 37.78], [-1.38, 1.86, 36.46], [-10.95, 2.86, 35.7], [-0.11, 2.85, 34.95], [-1.03, 0.33, 33.6], [-0.75, 2.35, 32.87], [-11.61, 2.4, 32.14], [-1.4, 1.82, 30.79], [-11.0, 2.91, 30.14], [-0.06, 2.8, 29.23], [-4.73, 4.26, 50.62], [-4.5, 6.3, 49.73], [-2.34, 6.34, 49.09], [-5.11, 5.88, 47.75], [-1.68, 6.88, 47.0], [-3.81, 6.88, 46.26], [-4.75, 4.37, 44.95], [-4.46, 6.38, 44.2], [-2.31, 6.39, 43.44], [-5.09, 5.89, 42.12], [-1.68, 6.89, 41.37], [-3.82, 6.88, 40.62], [-4.75, 4.37, 39.29], [-4.46, 6.38, 38.54], [-2.31, 6.39, 37.78], [-5.09, 5.89, 36.46], [-1.68, 6.89, 35.7], [-3.82, 6.88, 34.95], [-4.72, 4.35, 33.64], [-4.46, 6.37, 32.9], [-2.33, 6.37, 32.1], [-5.13, 5.84, 30.88], [-1.79, 6.85, 30.04], [-3.9, 6.68, 29.28], [-2.87, 2.25, 50.62], [-2.64, 4.29, 49.73], [-0.48, 4.32, 49.09], [-3.25, 3.87, 47.75], [-12.81, 4.86, 47.0], [-1.95, 4.87, 46.26], [-2.89, 2.35, 44.95], [-2.6, 4.37, 44.2], [-0.45, 4.37, 43.44], [-3.24, 3.87, 42.12], [-12.81, 4.87, 41.37], [-1.96, 4.87, 40.62], [-2.89, 2.35, 39.29], [-2.6, 4.37, 38.54], [-0.45, 4.37, 37.78], [-3.24, 3.87, 36.46], [-12.81, 4.87, 35.7], [-1.96, 4.87, 34.95], [-2.87, 2.35, 33.63], [-2.6, 4.36, 32.87], [-0.46, 4.38, 32.14], [-3.22, 3.8, 30.79], [-12.8, 4.82, 30.14], [-1.91, 4.75, 29.3], [-6.58, 6.28, 50.62], [-6.35, 1.27, 49.73], [-4.19, 1.3, 49.09], [-6.96, 0.84, 47.75], [-3.53, 1.84, 47.0], [-5.66, 1.85, 46.26], [-6.6, 6.38, 44.95], [-6.31, 1.35, 44.2], [-4.16, 1.35, 43.44], [-6.95, 0.85, 42.12], [-3.53, 1.85, 41.37], [-5.67, 1.85, 40.62], [-6.6, 6.38, 39.29], [-6.31, 1.35, 38.54], [-4.16, 1.35, 37.78], [-6.95, 0.85, 36.46], [-3.53, 1.85, 35.7], [-5.67, 1.85, 34.95], [-6.59, 6.39, 33.65], [-6.31, 1.36, 32.89], [-4.18, 1.34, 32.15], [-7.0, 0.84, 30.86], [-3.6, 1.75, 30.12], [-5.64, 1.78, 29.44], [-8.44, 1.24, 50.62], [-8.21, 3.28, 49.73], [-6.05, 3.32, 49.09], [-8.82, 2.86, 47.75], [-5.39, 3.86, 47.0], [-7.52, 3.86, 46.26], [-8.46, 1.35, 44.95], [-8.17, 3.36, 44.2], [-6.02, 3.37, 43.44], [-8.8, 2.86, 42.12], [-5.39, 3.87, 41.37], [-7.53, 3.86, 40.62], [-8.46, 1.35, 39.29], [-8.17, 3.36, 38.54], [-6.02, 3.37, 37.78], [-8.8, 2.86, 36.46], [-5.39, 3.87, 35.7], [-7.53, 3.86, 34.95], [-8.45, 1.36, 33.63], [-8.16, 3.38, 32.87], [-6.02, 3.37, 32.15], [-8.83, 2.89, 30.76], [-5.38, 3.82, 30.13], [-7.47, 3.88, 29.31]], "largest_force_eV_per_A": 0.065}, "notes_on_the_results": {"warnings": ["The joined cell has next to no gap in r²SCAN, so the offsets depend on how the states there are filled."]}, "run_times": ["structure search with the learned potential PET-MAD and D3 (240 atoms): 360 s on 16 vCPUs (AMD EPYC).", "r²SCAN+rVV10 potentials and edges of a bulk crystal in our DFT code, 2 runs (4 to 6 atoms): 6 to 7 s each on 16 vCPUs (AMD EPYC).", "HSE06 band edges of a bulk crystal in our DFT code, 2 runs (4 to 6 atoms): 6 to 26 s each on 16 vCPUs (AMD EPYC, Intel Xeon).", "r²SCAN+rVV10 relaxation of a slab in our DFT code, 3 runs (72 to 240 atoms): 59 to 987 s each on 16 vCPUs (AMD EPYC).", "r²SCAN+rVV10 single point of a slab in our DFT code, 3 runs (72 to 240 atoms): 81 to 526 s each on 16 vCPUs (AMD EPYC)."]}